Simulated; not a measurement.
{"formula": "KHf2Te4", "space_group": "C2/m", "property": "plasma frequency and Fermi velocity", "method": {"name": "r²SCAN+rVV10", "program": "The DFT code and BoltzTraP2 26.3.1", "known_error": "In our tests on 28 metals, its plasma frequencies missed the measured ones by 13% in the median and were mostly too high, most of all in the magnets Fe and FeSn, at 1.7 and 2.6 times the measured."}, "notes": ["BoltzTraP2 interpolated the bands from 791 irreducible k-points. The sums over the Fermi surface are at 300 K, without spin–orbit coupling. The plasma frequency is Drude's, unscreened. All electrons are taken to have one mean free path λ, which isn't calculated. Correlations that make electrons heavier are left out."], "caution": "Some of these results are doubtful; see the notes after them.", "structure": {"cell": {"a": 18.355, "b": 4.039, "c": 6.909, "beta": 110.85}, "sites": [["K", "2a", 0, 0, 0], ["Hf", "4i", 0.2501, 0, 0.259], ["Te", "4i", 0.1468, 0, 0.4903], ["Te", "4i", 0.3489, 0, 0.0119]], "relaxed_in": "r²SCAN+rVV10", "starting_structure": "a guess, made by putting other elements into another crystal's structure, and relaxing or resizing it with learned potentials"}, "values": {"plasma_frequency_eV": 2.76, "rms_fermi_velocity_1e5_m_per_s": 5.27, "resistivity_times_mean_free_path_1e-16_ohm_m2": 34.6, "lowest_plasma_frequency_eV": 0.28, "highest_plasma_frequency_eV": 3.46, "resistivity_times_mean_free_path_along_best_axis_1e-16_ohm_m2": 21.9, "resistivity_times_mean_free_path_along_worst_axis_1e-16_ohm_m2": null}, "ground_state": {"method": "r²SCAN+rVV10", "program": "dft", "energy_above_hull_meV_per_atom": 0, "magnetic_order": "none"}, "notes_on_the_results": {"notes": ["The plasma frequency is 3.46 eV along b, 3.30 along c and 0.28 normal to the bc plane, with a root mean square of 2.76. On their own k-mesh, these sums have 0.36 states per eV and atom at the Fermi level.", "The resistivity times λ is 21.9 × 10⁻¹⁶ Ω m² along b, 24.6 along c and 2700 normal to the bc plane, with a harmonic mean of 34.6. A product of over 999 isn't given as a value, since it is only rough, and the k-mesh's noise can make it far too low."]}, "run_times": {"this_property": ["r²SCAN+rVV10 single point with band energies, 5 runs (7 atoms, 200 k-points): from 11 s (bands at 320 k-points) to 63 s (bands at 791 k-points) on 16 vCPUs (Intel Xeon), summing to 2.0 min.", "BoltzTraP2, band interpolation and Boltzmann transport, 3 runs (7 atoms, 3 bands): from 2 s (112 irreducible k-points) to 4 s (791 irreducible k-points) on 4 vCPUs (AMD EPYC), summing to 9 s.", "Together these used 33 vCPU-minutes."]}}